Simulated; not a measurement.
{"formula": "Ba2Sb2Se5", "space_group": "P2_1", "property": "band gap", "method": {"name": "HSE06, without phonons or spin–orbit coupling, but for the values that name the coupling", "program": "dft", "known_error": "In our tests on 150 semiconductors to which it gave 1 to 4 eV, HSE06 missed the measured gap by 0.3 eV on average, and was up to about 1 eV too narrow in ionic ones."}, "notes": ["HSE06's band edges were sought on its k-mesh, at points where the ground state's bands lie at or near their edges, and where its own levels pointed to a narrower gap. So a place that symmetry doesn't fix is usually taken from those bands, and is only rough.", "The change that spin–orbit coupling makes to the gap is from HSE06 made self-consistent with it.", "Coordinates of k are in the reciprocal axes of the conventional cell."], "values": {"band_gap_eV": 1.54, "gap_type": "indirect", "valence_top_at": "Γ", "conduction_bottom_at": "near k = (0.51, 0.42, −0.07)", "least_direct_gap_eV": 1.68, "least_direct_gap_at": "near k = (0.56, 0.07, −0.26)", "band_gap_with_spin_orbit_eV": 1.5, "least_direct_gap_with_spin_orbit_eV": 1.62}, "structure": {"cell": {"a": 9.585, "b": 12.673, "c": 10.418, "beta": 116.89}, "sites": [["Ba", "2a", 0.0758, 0, 0.155], ["Ba", "2a", 0.1693, 0.3467, 0.3517], ["Ba", "2a", 0.3136, 0.8438, 0.6443], ["Ba", "2a", 0.4203, 0.5094, 0.8547], ["Sb", "2a", 0.1381, 0.1935, 0.7445], ["Sb", "2a", 0.2513, 0.6606, 0.2457], ["Sb", "2a", 0.2814, 0.774, 0.9965], ["Sb", "2a", 0.4673, 0.0767, 0.4906], ["Se", "2a", 0.0293, 0.2341, 0.9407], ["Se", "2a", 0.077, 0.3776, 0.6291], ["Se", "2a", 0.1275, 0.6762, 0.759], ["Se", "2a", 0.1482, 0.6066, 0.4349], ["Se", "2a", 0.2007, 0.9605, 0.8949], ["Se", "2a", 0.2156, 0.0881, 0.5143], ["Se", "2a", 0.2808, 0.484, 0.1323], ["Se", "2a", 0.3824, 0.177, 0.2581], ["Se", "2a", 0.4438, 0.8876, 0.3857], ["Se", "2a", 0.4481, 0.269, 0.9936]], "relaxed_in": "r²SCAN+rVV10", "starting_structure": "a guess, made by putting other elements into another crystal's structure, and relaxing or resizing it with learned potentials"}, "ground_state": {"method": "r²SCAN+rVV10", "program": "dft", "energy_above_hull_meV_per_atom": 3, "band_gap_eV": 1.24, "band_gap_with_spin_orbit_eV": 1.21, "magnetic_order": "none"}, "run_times": {"this_property": ["HSE06 single point with band energies, 2 runs (36 atoms, 4 k-points): 98 s (bands at 2 k-points) and 2.6 min (bands at 8 k-points) on 32 vCPUs (Intel Xeon).", "HSE06+SOC single point with band energies (36 atoms, 4 k-points, bands at 2 k-points): 16 min on 32 vCPUs (Intel Xeon).", "Together these used 11 vCPU-hours."]}}